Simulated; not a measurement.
{"formula": "Y3Pd4Sn4", "space_group": "Immm", "property": "orbital make-up of the electronic states", "method": {"name": "r²SCAN, with Löwdin's projections of the states", "program": "our DFT code", "known_error": "In our tests on 61 crystals, our DFT code and VASP agreed within 0.05 eV on a centre and 1 point on a share nine times in ten, but another choice of orbitals often changes a share by 10 to 60% of itself, and typically moves a centre by 0.1 eV, or by 0.3 for an early metal's d and 0.7 for a metal's p."}, "notes": ["Our DFT code projects the states on free atoms' orbitals, made orthogonal by Löwdin's method, and our own script averages over energy, so counts and shares are approximate.", "A shell's centre is the mean energy of the middle 80% of its filled states, over all its element's atoms, and its marks are the means around their 10% and 90% points. Its count includes its share of the bonds, so a formally empty shell has one too.", "Energies are from the Fermi level, and states are counted down to −12 eV, or −17 for Y 4d, Sn 5s and Sn 5p. A shell may have gaps between its marks, so its centre is a mean and needn't be a level. Weight in a distant band can pull a mark far out, and the centre too.", "Densities of states are of both spins, and are converged to about 5%, except beside narrow peaks and in dips. Those at the Fermi level are averaged over about 0.1 eV, so beside a steep edge they take in its tail.", "The rest of the states lies in shells that aren't named, such as most elements' outer s, or in no orbital, as between the atoms. Most metals' empty p shells aren't projected on, so their neighbours' counts and shares take in part of that weight.", "The d shell of Y is wide enough to take in part of the neighbours' states, so its weight in the filled states and at the Fermi level can be too high.", "These states are calculated without spin–orbit coupling, which would split Sn 5p."], "structure": {"cell": {"a": 4.408, "b": 7.353, "c": 14.675}, "sites": [["Y", "2a", 0, 0, 0], ["Y", "4j", 0.5, 0, 0.3698], ["Pd", "8l", 0, 0.2975, 0.3216], ["Sn", "4h", 0, 0.1972, 0.5], ["Sn", "4i", 0, 0, 0.2135]], "relaxed_in": "r²SCAN", "starting_structure": "a guess, made by putting other elements into a structure that a learned potential had relaxed, and scaling its cell"}, "values": {"filled_shells": {"Y 4d": {"electrons_per_atom": 2.0, "centre_eV": -2.22, "lower_mark_eV": -6.6, "upper_mark_eV": -0.3}, "Pd 4d": {"electrons_per_atom": 9.3, "centre_eV": -3.2, "lower_mark_eV": -4.5, "upper_mark_eV": -1.8}, "Sn 5s": {"electrons_per_atom": 1.3, "centre_eV": -7.78, "lower_mark_eV": -9.0, "upper_mark_eV": -3.3}, "Sn 5p": {"electrons_per_atom": 2.9, "centre_eV": -2.67, "lower_mark_eV": -5.0, "upper_mark_eV": -0.5}}, "states_at_the_fermi_level_per_eV_per_atom": 0.62, "mean_states_per_eV_per_atom_in_ranges_from_the_fermi_level": {"−1.5 to 0 eV": 0.59, "−0.3 to 0 eV": 0.57, "0 to 0.3 eV": 0.5, "0 to 1.5 eV": 0.34}, "shares_at_the_fermi_level_percent": {"Sn 5p": 35, "Y 4d": 34, "Pd 4d": 23, "Sn 5s": 2, "the rest": 6}, "states_at_the_fermi_level_per_eV_per_atom_of_its_element": {"Y 4d": 0.76, "Pd 4d": 0.4, "Sn 5s": 0.03, "Sn 5p": 0.6}}, "ground_state": {"method": "r²SCAN", "program": "our DFT code", "energy_above_hull_meV_per_atom": 28, "magnetic_order": "none"}, "notes_on_the_results": {"notes": ["Within 1.5 eV of the Fermi level the density of states, per eV and atom and averaged over about 0.1 eV, is highest (0.73) at −0.80 eV. Within 1.5 eV of the Fermi level it is lowest (0.23) at +1.25 eV."]}, "run_times": {"this_property": ["Our DFT code, r²SCAN single point with density of states (11 atoms, 9×9×9 k-mesh, 16×16×16 k-mesh for the density of states): 52 s on 16 vCPUs (AMD EPYC)."]}}